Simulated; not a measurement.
{"property": "how strain changes a point defect's energies", "host": "4H-SiC", "formula": "SiC", "defect": "Cl on a site of C paired with Ti on a site of Si", "symbol": "Cl_C–Ti_Si", "method": "Plane-wave PAW DFT, in a supercell of 400 sites with one k-point at Γ, Gaussian smearing of 0.01 eV and no symmetry, at 0 K and without vibrations, dispersion or spin–orbit coupling. Each charge starts from its own lowest site, structure and spin, which a search of many sites, rebonded shapes and random moves had found in r²SCAN and HSE06, without strain and with an older build. HSE06 relaxed the atoms to 0.005 eV/Å without strain, and to 0.01 at each strain of the series. DD-r²SCAN and r²SCAN each moved the atoms again, without strain. Each method has its own lattice and elastic constants, and its cutoff's middle is 390 eV in HSE06, 450 eV in DD-r²SCAN and 450 eV in r²SCAN. DD-r²SCAN is a dielectric-dependent global hybrid on r²SCAN, whose 15.1% of exact exchange is the inverse of r²SCAN's optical permittivity. G₀W₀ gives only the slope of the host's gap, on r²SCAN's orbitals and lattice and among 6×6×2 k-points. Each relaxed cell was searched for lower electronic states, with an open shell's net spin held. A strained one starts from the unstrained structure and magnetic order, so another form may come lower under strain. Dipoles come from the stress less the perfect supercell's, averaged over the defect's own symmetry. Charged formation energies have Kumagai and Oba's correction, with r²SCAN's static permittivity and its slope in the strain. Their dipoles take the band edge's own slope, in place of the program's estimated offset.", "known_error": "Against measurements, and as a share of their mean size, HSE06 missed the volumes of 12 dopants in Si, Ge, GaAs and diamond by 20% on average, the pressure shifts of 16 levels in Si, Ge, GaAs and InP by 19%, and the traceless dipoles of 6 defects in Si and diamond by 26%, with every clear sign right. Most of those levels' shifts are largely the band's own. No other host was checked, and so no oxide or nitride.", "definitions": "Strain and stress are positive in tension. The conventional cell's a lies along x and its b in the plane of x and y, and tensors are listed as xx, yy, zz, yz, xz and xy. The elastic dipole is minus the formation energy's slope in the strain, with the atoms' chemical potentials fixed. The relaxation volume is that energy's slope in the pressure, where 1 Å³ is 6.24 meV/GPa. It's the crystal's change of volume at a fixed number of sites. An atom's listed neighbours are only its nearest, and may leave out bonds that are over about a tenth longer. A charged defect's values depend on where its electrons go, and have the Fermi level tied to the valence band's top unless they name the conduction band. Where a strain splits either edge, dipoles and slopes take its mean, while the series takes the highest valence state and the lowest conduction one. Under biaxial strain the crystal is a film on the named plane with a free face, and under uniaxial stress a bar along the named direction with free sides, both by linear elasticity. Slopes are for the printed orientation under each equivalent plane or direction. The series takes at each sign the one that lowers the energy most, as if the defect could turn. Each charge is oriented and turned by itself, so the difference of two charges' printed slopes needn't be a level's. The values hold only for the printed form and its copies under the host's symmetry. Any form on an unlike site or along an unlike bond (basal instead of along c, or the reverse) wasn't strained, though it can lie close in energy and have slopes of the other sign.", "notes": ["At the charge +1: Another spin lay close in the search, so the spin is uncertain.", "By the search it can also take the charge -1 and 0, at which it wasn't strained."], "host_crystal": {"space_group": "P6_3mc", "a_b_c_Å": {"HSE06": [3.073, 3.073, 10.056], "DD-r²SCAN": [3.069, 3.069, 10.048], "r²SCAN": [3.078, 3.078, 10.077]}, "volume_per_atom_Å3": {"HSE06": 10.28, "DD-r²SCAN": 10.25, "r²SCAN": 10.33}, "bulk_modulus_GPa": {"HSE06": 233, "DD-r²SCAN": 235, "r²SCAN": 227}, "elastic_constants_in_HSE06_GPa": {"C11": 528, "C12": 115, "C13": 58, "C33": 577, "C44": 171, "C66": 207}, "band_gap_eV": {"HSE06": 3.15, "DD-r²SCAN": 3.51, "r²SCAN": 2.61}, "gap_under_pressure_meV_per_GPa": {"HSE06": 2.4, "DD-r²SCAN": 3.0, "r²SCAN": 2.2, "G₀W₀": 4.4}, "dipole_to_add_per_unit_charge_for_the_conduction_band_in_HSE06_eV": [-2.6, -2.6, 6.7, 0.0, 0.0, 0.0]}, "states": [{"charge": 3, "net_spin_μB": 0, "structure_in_HSE06": {"point_group_within_0.1_Å": "3m", "in_words": "One Ti has 3 C at 1.96 Å, 1 C at 2.16 Å, 1 Cl at 2.54 Å and 3 Si at 2.58 Å, and lies 0.84 Å from a site of Si, which in the perfect crystal has 4 neighbours at a mean 1.88 Å. One Cl has 3 Si at 2.30 Å and 1 Ti at 2.54 Å, and lies 0.18 Å from a site of C, which in the perfect crystal has 4 neighbours at a mean 1.88 Å. The host's other largest moves are Si by 0.35 Å, Si by 0.35 Å and Si by 0.35 Å.", "nearest_atoms_Å": ["Ti 0.00 0.00 -1.27", "Cl 0.00 0.00 1.27", "C 0.00 -1.95 -1.10", "C 1.69 0.97 -1.10", "C -1.69 0.97 -1.10", "C 0.00 0.00 -3.43", "Si -1.83 -1.05 2.18", "Si 0.00 2.11 2.18", "Si 1.83 -1.05 2.18", "Si 0.00 -1.92 -3.00", "Si 1.66 0.96 -3.00", "Si -1.66 0.96 -3.00"]}, "Bader_charges_and_volumes_in_HSE06": "Ti +1.80 e and 8.0 Å³; Cl -0.88 e and 18.7 Å³; the perfect host's C -2.87 e and 16.3 Å³; the perfect host's Si +2.87 e and 4.3 Å³", "elastic_dipole_eV": {"HSE06": [30.5, 30.5, 1.1, 0.0, 0.0, 0.0], "DD-r²SCAN": [31.2, 31.2, 0.9, 0.0, 0.0, 0.0], "r²SCAN": [31.3, 31.3, 1.0, 0.0, 0.0, 0.0]}, "relaxation_volume_Å3": {"HSE06": 14.2, "DD-r²SCAN": 14.3, "r²SCAN": 14.9}, "relaxation_volume_with_the_Fermi_level_at_the_conduction_band_Å3": {"HSE06": 15.3, "DD-r²SCAN": 15.8, "r²SCAN": 16.0}, "slopes_of_the_formation_energy": {"meV_per_%_of_biaxial_strain": {"(0 0 1)": {"HSE06": -608, "DD-r²SCAN": -623, "r²SCAN": -624}}, "meV_per_%_of_strain_under_uniaxial_stress": {"[1 0 0], [1 1 0], [0 1 0]": {"HSE06": -241, "DD-r²SCAN": -249, "r²SCAN": -249}}}}, {"charge": 2, "net_spin_μB": 1, "structure_in_HSE06": {"point_group_within_0.04_Å": "m", "in_words": "One Ti has 3 C at 1.96 to 2.03 Å, 1 C at 2.33 Å, 1 Cl at 2.42 Å and 3 Si at 2.61 to 2.66 Å, and lies 0.69 Å from a site of Si, which in the perfect crystal has 4 neighbours at a mean 1.88 Å. One Cl has 3 Si at 2.28 to 2.31 Å and 1 Ti at 2.42 Å, and lies 0.16 Å from a site of C, which in the perfect crystal has 4 neighbours at a mean 1.88 Å. The host's other largest moves are Si by 0.36 Å, Si by 0.35 Å and Si by 0.35 Å. The largest moments, in μB, are 0.70 on Ti.", "nearest_atoms_Å": ["Ti -0.02 0.01 -1.21", "Cl 0.02 -0.01 1.21", "C -1.72 0.99 -1.20", "C 0.04 -2.02 -1.21", "C 1.77 0.97 -1.21", "Si -1.80 -1.07 2.09", "Si 0.03 2.10 2.09", "Si 1.87 -1.08 2.09", "C 0.04 -0.02 -3.54", "Si -1.60 0.93 -3.08", "Si 0.04 -1.90 -3.06", "Si 1.67 0.92 -3.06"]}, "Bader_charges_and_volumes_in_HSE06": "Ti +1.65 e and 8.7 Å³; Cl -0.91 e and 18.6 Å³", "elastic_dipole_eV": {"HSE06": [30.9, 30.0, 5.3, 0.1, -0.2, -0.8], "DD-r²SCAN": [31.6, 30.7, 5.2, 0.1, -0.2, -0.8], "r²SCAN": [30.8, 29.9, 5.1, 0.1, -0.3, -0.8]}, "relaxation_volume_Å3": {"HSE06": 15.1, "DD-r²SCAN": 15.3, "r²SCAN": 15.4}, "relaxation_volume_with_the_Fermi_level_at_the_conduction_band_Å3": {"HSE06": 15.9, "DD-r²SCAN": 16.2, "r²SCAN": 16.2}, "slopes_of_the_formation_energy": {"meV_per_%_of_biaxial_strain": {"(0 0 1)": {"HSE06": -599, "DD-r²SCAN": -614, "r²SCAN": -599}}, "meV_per_%_of_strain_under_uniaxial_stress": {"[1 0 0], [0 1 0]": {"HSE06": -243, "DD-r²SCAN": -251, "r²SCAN": -245}, "[1 1 0]": {"HSE06": -225, "DD-r²SCAN": -233, "r²SCAN": -228}}}}, {"charge": 1, "net_spin_μB": 2, "structure_in_HSE06": {"point_group_within_0.04_Å": "m", "in_words": "One Ti has 3 C at 1.96 to 2.03 Å, 1 C at 2.37 Å, 1 Cl at 2.41 Å and 3 Si at 2.63 to 2.68 Å, and lies 0.66 Å from a site of Si, which in the perfect crystal has 4 neighbours at a mean 1.88 Å. One Cl has 2 Si at 2.24 Å, 1 Ti at 2.41 Å and 1 Si at 2.56 Å, and lies on a site of C, which in the perfect crystal has 4 neighbours at a mean 1.88 Å. The host's other largest moves are Si by 0.61 Å, Si by 0.32 Å and Si by 0.32 Å. The largest moments, in μB, are 0.71 on Ti and 0.28 on Si.", "nearest_atoms_Å": ["Ti -0.02 0.01 -1.20", "Cl 0.02 -0.01 1.20", "C -1.72 0.99 -1.23", "C 0.05 -2.02 -1.24", "C 1.77 0.97 -1.24", "Si -1.76 -1.06 2.06", "Si 0.04 2.06 2.06", "C 0.04 -0.03 -3.57", "Si 2.08 -1.20 2.15", "Si -1.59 0.92 -3.10", "Si 0.04 -1.91 -3.08", "Si 1.67 0.92 -3.08"]}, "Bader_charges_and_volumes_in_HSE06": "Ti +1.66 e and 8.7 Å³; Cl -0.89 e and 18.7 Å³", "elastic_dipole_eV": {"HSE06": [31.9, 30.1, 10.2, -0.4, 0.7, -1.6], "DD-r²SCAN": [32.4, 30.7, 10.6, -0.5, 0.8, -1.6], "r²SCAN": [31.5, 29.8, 10.1, -0.4, 0.7, -1.5]}, "relaxation_volume_Å3": {"HSE06": 16.5, "DD-r²SCAN": 16.7, "r²SCAN": 16.8}, "relaxation_volume_with_the_Fermi_level_at_the_conduction_band_Å3": {"HSE06": 16.9, "DD-r²SCAN": 17.2, "r²SCAN": 17.1}, "slopes_of_the_formation_energy": {"meV_per_%_of_biaxial_strain": {"(0 0 1)": {"HSE06": -600, "DD-r²SCAN": -612, "r²SCAN": -596}}, "meV_per_%_of_strain_under_uniaxial_stress": {"[1 0 0], [0 1 0]": {"HSE06": -248, "DD-r²SCAN": -255, "r²SCAN": -249}, "[1 1 0]": {"HSE06": -215, "DD-r²SCAN": -222, "r²SCAN": -218}}}}], "levels": [{"transition": "(+3/+2)", "above_the_valence_band_eV": {"HSE06": 1.64, "DD-r²SCAN": 1.76, "r²SCAN": 1.36}, "growth_of_its_distance_from_the_valence_band_meV_per_GPa": {"HSE06": 6, "DD-r²SCAN": 6, "r²SCAN": 4}, "growth_of_its_distance_from_the_conduction_band_meV_per_GPa": {"HSE06": -4, "DD-r²SCAN": -3, "r²SCAN": -1}}, {"transition": "(+2/+1)", "above_the_valence_band_eV": {"HSE06": 2.17, "DD-r²SCAN": 2.28, "r²SCAN": 1.7}, "growth_of_its_distance_from_the_valence_band_meV_per_GPa": {"HSE06": 9, "DD-r²SCAN": 9, "r²SCAN": 8}, "growth_of_its_distance_from_the_conduction_band_meV_per_GPa": {"HSE06": -6, "DD-r²SCAN": -6, "r²SCAN": -6}}], "agreement_of_the_methods": "Each of the defect's volumes and slopes has 3 methods. Of the 17 that aren't close to zero, they agree on every sign, and their range is a median 3% of the largest size. They agree on the order of the charges' volumes.", "series_in_HSE06": {"hydrostatic_pressure": {"volume_change_%": [-1.5, 0.0, 1.5], "pressure_GPa": [3.6, 0.0, -3.38], "band_gap_eV": [3.154, 3.146, 3.137], "charge_+3": {"change_in_formation_energy_meV": [312, 0, -307], "the_same_at_the_conduction_band_meV": [336, 0, -333], "mean_distance_from_Ti_to_its_4_nearest_C_Å": [1.999, 2.007, 2.015], "mean_distance_from_Cl_to_its_3_nearest_Si_Å": [2.286, 2.299, 2.311]}, "charge_+2": {"change_in_formation_energy_meV": [332, 0, -327], "the_same_at_the_conduction_band_meV": [348, 0, -345], "mean_distance_from_Ti_to_its_3_nearest_C_Å": [1.997, 2.007, 2.017], "mean_distance_from_Cl_to_its_3_nearest_Si_Å": [2.277, 2.29, 2.304]}, "charge_+1": {"change_in_formation_energy_meV": [362, 0, -357], "the_same_at_the_conduction_band_meV": [371, 0, -366], "mean_distance_from_Ti_to_its_3_nearest_C_Å": [1.998, 2.008, 2.018], "mean_distance_from_Cl_to_its_2_nearest_Si_Å": [2.225, 2.236, 2.247]}, "(+3/+2)_above_the_valence_band_eV": [1.66, 1.64, 1.619], "(+2/+1)_above_the_valence_band_eV": [2.203, 2.173, 2.143]}, "biaxial_strain_on_(0 0 1)": {"strain_%": [-2.0, -1.0, 0.0, 1.0, 2.0], "stress_GPa": [-13.71, -6.58, 0.0, 6.06, 11.62], "volume_change_per_unit_strain": 1.8, "band_gap_eV": [2.986, 3.073, 3.146, 3.145, 3.042], "rise_of_the_valence_top_beyond_its_mean_slope_meV": [14, 3, 0, 62, 158], "charge_+3": {"change_in_formation_energy_meV": [1272, 623, 0, -420, -732], "the_same_at_the_conduction_band_meV": [793, 404, 0, -423, -1044], "mean_distance_from_Ti_to_its_4_nearest_C_Å": [1.983, 1.995, 2.007, 2.019, 2.031], "mean_distance_from_Cl_to_its_3_nearest_Si_Å": [2.26, 2.279, 2.299, 2.32, 2.342]}, "charge_+2": {"change_in_formation_energy_meV": [1230, 607, 0, -474, -876], "the_same_at_the_conduction_band_meV": [910, 462, 0, -475, -1084], "mean_distance_from_Ti_to_its_3_nearest_C_Å": [1.971, 1.989, 2.007, 2.026, 2.045], "mean_distance_from_Cl_to_its_3_nearest_Si_Å": [2.252, 2.271, 2.29, 2.311, 2.333]}, "charge_+1": {"change_in_formation_energy_meV": [1200, 600, 0, -540, -1051], "the_same_at_the_conduction_band_meV": [1040, 527, 0, -541, -1155], "mean_distance_from_Ti_to_its_3_nearest_C_Å": [1.972, 1.99, 2.008, 2.026, 2.046], "mean_distance_from_Cl_to_its_2_nearest_Si_Å": [2.204, 2.22, 2.236, 2.254, 2.271]}, "(+3/+2)_above_the_valence_band_eV": [1.597, 1.624, 1.64, 1.586, 1.495], "(+2/+1)_above_the_valence_band_eV": [2.143, 2.166, 2.173, 2.106, 1.998]}, "uniaxial_stress_along_[1 0 0]_unless_another_is_named": {"strain_%": [-1.0, 0.0, 1.0], "stress_GPa": [-5.12, 0.0, 4.87], "volume_change_per_unit_strain": 0.71, "band_gap_eV": [3.04, 3.146, 3.068], "rise_of_the_valence_top_beyond_its_mean_slope_meV": [55, 0, 50], "charge_+3": {"change_in_formation_energy_meV": [400, 0, -98], "the_same_at_the_conduction_band_meV": [82, 0, -332], "mean_distance_from_Ti_to_its_4_nearest_C_Å": [2.002, 2.007, 2.012], "mean_distance_from_Cl_to_its_3_nearest_Si_Å": [2.291, 2.299, 2.307]}, "charge_+2": {"direction": ["[1 1 0]", null, "[1 0 0]"], "change_in_formation_energy_meV": [328, 0, -155], "the_same_at_the_conduction_band_meV": [116, 0, -311], "mean_distance_from_Ti_to_its_3_nearest_C_Å": [2.0, 2.007, 2.014], "mean_distance_from_Cl_to_its_3_nearest_Si_Å": [2.283, 2.29, 2.299]}, "charge_+1": {"direction": ["[1 1 0]", null, "[1 0 0]"], "change_in_formation_energy_meV": [262, 0, -210], "the_same_at_the_conduction_band_meV": [156, 0, -288], "mean_distance_from_Ti_to_its_3_nearest_C_Å": [2.0, 2.008, 2.015], "mean_distance_from_Cl_to_its_2_nearest_Si_Å": [2.224, 2.236, 2.241]}, "(+3/+2)_above_the_valence_band_eV": [1.568, 1.64, 1.583], "(+2/+1)_above_the_valence_band_eV": [2.107, 2.173, 2.118]}}, "run_times": ["HSE06 relaxation and search for lower states of the perfect supercell, in the DFT code (400 atoms): 36 s on one H200.", "HSE06 relaxation and search for lower states, in the DFT code, 3 runs (400 atoms): 45 to 50 s each on one H100.", "HSE06 relaxations and searches for lower states under strain of the perfect supercell, in the DFT code, 3 runs (400 atoms): 63 to 113 s each on one H200.", "HSE06 relaxations and searches for lower states under strain, in the DFT code, 3 runs (400 atoms): 261 to 338 s each on one H100.", "HSE06 relaxations and searches for lower states under strain of the perfect supercell, in the DFT code (400 atoms): 61 s on one H100.", "DD-r²SCAN relaxation and search for lower states of the perfect supercell, in the DFT code (400 atoms): 45 s on one H100.", "DD-r²SCAN relaxation and search for lower states, in the DFT code, 3 runs (400 atoms): 50 to 90 s each on one H100.", "r²SCAN relaxation and search for lower states of the perfect supercell, in the DFT code (400 atoms): 122 s on 16 vCPUs (AMD EPYC).", "r²SCAN relaxation and search for lower states, in the DFT code, 3 runs (400 atoms): 210 to 589 s each on 16 vCPUs (AMD EPYC 9755, Intel Xeon 6975P-C)."]}